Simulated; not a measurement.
{"formula": "Ni8RuS8", "space_group": "Fm-3m", "property": "magnetic ordering temperature, exchange couplings and magnons", "method": {"name": "r²SCAN linear response, with a classical Monte Carlo", "program": "The DFT code and UppASD 6.0.2"}, "notes": ["The spins are turned slightly, with all the electrons free to relax, and the energy is mapped on E = −Σ J e·e over pairs of unit vectors, so a positive J favours parallel spins.", "The Curie–Weiss temperature is much rougher than an ordering temperature, and can have the wrong sign where couplings compete.", "A coupling's neighbours are the number of such pairs that an atom of its first site has, on average."], "caution": "Some of these results are doubtful; see the notes after them.", "structure": {"cell": {"a": 9.94}, "sites": [["Ni", "32f", 0.3737, 0.3737, 0.3737], ["Ru", "4a", 0, 0, 0], ["S", "8c", 0.25, 0.25, 0.25], ["S", "24e", 0.2401, 0, 0]], "relaxed_in": "r²SCAN", "starting_structure": "a guess, made by putting other elements into another crystal's structure, and relaxing or resizing it with learned potentials"}, "values": {"curie_temperature_K": 40, "mean_field_temperature_K": 49, "curie_weiss_temperature_K": 49, "model_keeps_the_order": true, "magnon_bandwidth_meV": 166, "spin_wave_stiffness_meV_Å2": 506, "exchange_stiffness_pJ_per_m": 1.8, "mean_spins_with_what_they_induce_μB": {"Ni": 0.27}, "chief_couplings": [{"pair": "Ni–Ni", "distance_Å": 2.51, "neighbours": 3, "J_meV": 2.51}, {"pair": "Ni–Ni", "distance_Å": 3.48, "neighbours": 3, "J_meV": 0.27}, {"pair": "Ni–Ni", "distance_Å": 3.55, "neighbours": 3, "J_meV": -0.1}, {"pair": "Ni–Ni", "distance_Å": 4.29, "neighbours": 3, "J_meV": -0.17}, {"pair": "Ni–Ni", "distance_Å": 4.35, "neighbours": 1, "J_meV": 1.08}, {"pair": "Ni–Ni", "distance_Å": 5.55, "neighbours": 12, "J_meV": -0.07}, {"pair": "Ni–Ni", "distance_Å": 6.09, "neighbours": 12, "J_meV": -0.06}, {"pair": "Ni–Ni", "distance_Å": 10.58, "neighbours": 3, "J_meV": 0.25}]}, "ground_state": {"method": "r²SCAN", "program": "dft", "energy_above_hull_meV_per_atom": 0, "magnetic_order": "ferromagnetic", "kind_of_order_is_decided_in_this_method": false}, "notes_on_the_results": {"notes": ["No d or f shell in it has a moment of over 0.25 μB, so the model takes the atoms with the largest moments for its spins. Such moments needn't act as rigid spins, so its temperatures may be far off.", "In this calculation it is a metal.", "All of one atom's couplings add up to: Ni +12.8 meV. The model fades them out between 12 and 24 Å, and each sum is of the faded ones, though the chief couplings are given whole. Couplings that aren't listed change these sums markedly.", "In the model this order is stable against every small turn, so no spiral, canting or other order lies lower.", "Moments this small change their size as they turn, which the model leaves out, so the temperatures may be wrong by a factor of two or more. Couplings that oppose this order cancel 30% of those that favour it. The Monte Carlo's figure is sensitive to errors in that share.", "The magnons are from linear spin-wave theory without anisotropy. The higher magnons would be broadened by the electrons' spin flips. The model holds these small moments at a fixed size, so its magnons may be far off.", "The response is on a k-mesh of 343 points, with a smearing of 0.1 eV.", "A metal's distant couplings converge slowly. In our test on 142 metals of up to 16 atoms, by the force theorem, a k-mesh 1.5 times as fine, with the couplings faded out by 36 Å, changed the mean-field temperature by a median 1%. It changed those stiffnesses and magnon speeds that we would give as values by a median 3%, and one in ten by over 14%, and it reversed the order's stability against small turns in 9 of the metals.", "The remaining notes are on the crystal's structure and ground state.", "The magnetic order is undecided, since the lowest states are too close to rank with confidence. DFT often gives a metal weak moments that the real one lacks, so this one's may not be real."]}, "run_times": {"this_property": ["r²SCAN single point (17 atoms, 4×4×4 k-mesh, spin-polarised, light settings): 14 s on 4 vCPUs (AMD EPYC).", "r²SCAN single point with exchange couplings (17 atoms, 7×7×7 k-mesh, spin-polarised): 5.8 min on 8 vCPUs (Intel Xeon).", "UppASD, classical Heisenberg Monte Carlo temperature scan with the model's ground state and spin waves (8 spins and 7,556 couplings per cell, supercells of some thousands of spins): 5.1 min on 4 vCPUs (AMD EPYC).", "Together these used 68 vCPU-minutes."]}}